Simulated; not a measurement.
{"material": "P2₁/c Mg₃P₂O₈(011) on C2/c NdNbO₄(010)", "family": "junctions of semiconductors and insulators", "design": {"substrate": "NdNbO4", "film": "Mg3P2O8", "fit": 1}, "method": "One abrupt interface between two stoichiometric slabs in vacuum, at 0 K, with the film strained to the substrate. Indices are on the axes of each space group's standard setting. Each crystal was relaxed beforehand in r²SCAN+rVV10 in VASP. The learned potential PET-MAD ranked its faces and endings, and with D3 chose the arrangement, and but for magnetic metals and some other magnets set the film's thinning and inner displacements and each slab's far face, which DFT holds as they are. r²SCAN+rVV10 in our DFT code (PAW, 480 eV, dipole correction) relaxed up to 6 Å on each side of the interface, and the same atoms of each slab alone, for up to three pairs of endings. The values are those of the pair with the highest work of separation less the cost of its two cuts, which is the potential's less what the bare slabs gain in DFT. Band edges are those of the unstrained bulk crystals in HSE06, plus any spin–orbit shift from r²SCAN in VASP, lined up by the atoms' potentials in each slab's middle, and followed to the interface along any field there.", "check_against_measurements": {"summary": "The valence offsets were compared with published measurements on 103 pairs, whatever face was measured, and the conduction offsets on 40, many of them derived from measured gaps. They were 0.91 and 0.93 eV off (root mean square). Half of the valence offsets were within 0.38 eV, but 19 missed by over 1 eV, and the worst by 3.9 eV. Sorted afterwards, those with a face that is said to be made neutral by a partly filled plane, or with a warning of a field, did no better than predicting no change, and those with a gap of over 6 eV were about 1.2 eV off. The work and the dipole are unchecked. About a fifth of the library was added after this comparison: most of its magnets, ordered alloys and semimetals, every crystal of over 24 atoms, and those with Pr, Nd or a noble gas.", "properties": {"valence offset": {"bar": "missed, with a mean error in a change of 0.92 eV, against a bar of 0.35 and 1.76 for predicting no change", "least_change_taken_as_resolved": "0.95 eV"}, "conduction offset": {"bar": "missed, with a mean error in a change of 0.70 eV, against a bar of 0.35 and 1.42 for predicting no change", "least_change_taken_as_resolved": "0.95 eV"}}}, "warnings": ["The 4f electrons of Nd are held in the core, as for a trivalent atom, by pslibrary's PAW files with an added f projector that was set by agreement with VASP.", "In real NdNbO₄, 4f levels can lie inside this gap, which may then be narrower by half an eV or more, and neither code has them.", "Only those faces of Mg₃P₂O₈ that have small cells were tried, so it may have one of lower energy.", "Nothing tests how far the two crystals would react in time, or whether this interface could be grown. Other faces, endings or oxygen contents can give very different values."], "substrate": {"formula": "NdNbO4", "space_group": "C2/c", "lattice_lengths_A": [7.228, 11.286, 5.157], "face": "(010)", "cells_in_the_ending": 1, "outer_planes_before_relaxing": "O₂, NdNb at 1.0 Å, O₂ at 2.0 Å, O₂ at 2.7 Å", "on_the_relaxed_bare_face": "each element's outermost atom lies at a depth of 0.0 Å for O, 0.9 Å for Nd and 1.1 Å for Nb", "hse06_gap_eV": 5.18, "r2scan_rvv10_gap_without_spin_orbit_coupling_eV": 4.12, "spin_orbit_coupling_included": true, "bare_ionisation_energy_eV": 8.05, "bare_electron_affinity_eV": 2.87}, "film": {"formula": "Mg3P2O8", "space_group": "P2_1/c", "lattice_lengths_A": [5.07, 8.137, 8.786], "face": "(011)", "cells_in_the_ending": 1, "outer_planes_before_relaxing": "O, MgO at 1.0 Å, P at 1.3 Å, O₂ at 1.8 Å", "on_the_relaxed_bare_face": "each element's outermost atom lies at a depth of 0.0 Å for O, 0.9 Å for Mg and 1.2 Å for P", "note": "The lattice lengths are the unstrained crystal's, and the bare levels the strained film's.", "hse06_gap_eV": 7.24, "r2scan_rvv10_gap_without_spin_orbit_coupling_eV": 5.93, "spin_orbit_coupling_included": false, "bare_ionisation_energy_eV": 9.13, "bare_electron_affinity_eV": 1.88}, "fit": "1 cell of Mg₃P₂O₈(011) on 2 of NdNbO₄(010), with [100] along [001], in 56.2 Å² and 200 atoms; the film is strained by +2.1% and −2.1% in the plane and −0.3% along its normal", "values": {"valence_offset_eV": -0.52, "conduction_offset_eV": 1.54, "work_of_separation_J_per_m2": 0.84, "shortest_distance_across_A": 1.97, "interface_dipole_eV": 0.55, "alignment": "straddling (type I), with the lower conduction edge in NdNbO₄ and the higher valence edge in NdNbO₄"}, "standard_errors": {}, "definitions": {"valence_offset_eV": "The film's valence edge less the substrate's.", "conduction_offset_eV": "The film's conduction edge less the substrate's.", "work_of_separation_J_per_m2": "The energy to part the interface into two relaxed slabs, with the film still strained.", "shortest_distance_across_A": "The shortest distance between an atom of the substrate and one of the film.", "interface_dipole_eV": "How far joining raises the film's levels against the substrate's, from where a common vacuum level puts them."}, "search": ["the learned potential PET-MAD, with D3's dispersion, relaxed 32 placings, and has a work of separation of 0.93 J/m² for this one", "NdNbO₄ ends, before relaxing and in one cell of its face, in O₂, NdNb at 1.0 Å, O₂ at 2.0 Å, O₂ at 2.7 Å", "Mg₃P₂O₈ ends, before relaxing and in one cell of its face, in O, MgO at 1.0 Å, P at 1.3 Å, O₂ at 1.8 Å", "the potential has no spin, and was given La in place of Nd"], "other_endings": [], "bonding": "shortest distance across 1.97 Å (Mg–O, the film's atom first); contacts within 1.17 times their covalent radii and 0.7 Å of both atoms' shortest: Mg–O 5.3 per nm² at 1.97–2.11 Å, O–Nb 1.8 per nm² at 2.20 Å, O–Nd 1.8 per nm² at 2.74 Å", "structure": {"cell_A": [[5.157, 0.0, 0.0], [0.813, 10.895, 0.0], [0.0, 0.0, 60.48]], "symbols": "O O Nd Nb O O O O Nb Nd O O O O Nd Nb O O O O Nb Nd O O O O Nd Nb O O O O Nb Nd O O O O Nd Nb O O O O Nb Nd O O O O Nd Nb O O O O Nb Nd O O O O Nd Nb O O O O Nb Nd O O O O Nd Nb O O O O Nb Nd O O O O Nd Nb O O O O Nb Nd O O O Mg O P O O Mg O O O O P Mg Mg P O O O O Mg O O O P O Mg Mg O P O O O Mg O O O O P Mg Mg P O O O O Mg O O O P O Mg Mg O P O O O Mg O O O O P Mg Mg P O O O O Mg O O O P O Mg Mg O P O O O Mg O O O O P Mg Mg P O O O O Mg O O P O Mg O", "substrate_atoms": 96, "positions_from_the_learned_potential_A": [[5.23, 4.4, 7.55], [2.91, 1.07, 7.55], [1.49, 2.73, 8.42], [3.87, 0.01, 8.68], [3.04, 4.19, 9.48], [5.11, 1.26, 9.48], [2.46, 1.32, 10.28], [0.53, 4.13, 10.28], [1.29, 0.0, 11.05], [4.07, 2.73, 11.39], [0.12, 0.82, 12.24], [2.86, 4.63, 12.24], [2.68, 1.9, 13.3], [0.31, 3.55, 13.3], [3.87, 0.0, 14.18], [1.49, 2.72, 14.46], [0.35, 1.42, 15.27], [2.63, 4.03, 15.27], [5.21, 4.03, 16.01], [2.93, 1.42, 16.01], [4.07, 2.72, 16.82], [1.29, 0.0, 17.1], [2.89, 3.55, 17.98], [5.26, 1.9, 17.98], [5.46, 4.62, 18.94], [2.68, 0.83, 18.94], [1.49, 2.72, 19.82], [3.87, 0.0, 20.1], [3.13, 4.14, 20.92], [5.01, 1.31, 20.92], [2.43, 1.31, 21.65], [0.56, 4.14, 21.65], [1.29, 0.0, 22.47], [4.07, 2.72, 22.74], [0.1, 0.83, 23.62], [2.88, 4.62, 23.62], [2.67, 1.92, 24.76], [0.36, 3.5, 24.72], [4.66, 10.88, 25.55], [1.51, 2.72, 25.95], [0.31, 1.4, 26.72], [2.74, 3.99, 26.74], [5.38, 4.02, 27.43], [2.83, 1.47, 27.56], [4.07, 2.82, 28.22], [1.75, 5.58, 28.59], [3.23, 3.88, 29.44], [5.16, 1.94, 29.45], [5.64, 9.85, 7.55], [3.32, 6.51, 7.55], [1.9, 8.18, 8.42], [4.27, 5.45, 8.68], [3.45, 9.64, 9.48], [5.51, 6.71, 9.48], [2.86, 6.77, 10.28], [0.94, 9.58, 10.28], [1.7, 5.45, 11.05], [4.48, 8.17, 11.39], [0.53, 6.26, 12.24], [3.26, 10.08, 12.24], [3.08, 7.34, 13.3], [0.71, 9.0, 13.3], [4.27, 5.45, 14.18], [1.9, 8.17, 14.46], [0.76, 6.86, 15.27], [3.04, 9.48, 15.27], [5.62, 9.48, 16.01], [3.34, 6.86, 16.01], [4.48, 8.17, 16.82], [1.7, 5.45, 17.1], [3.29, 9.0, 17.98], [5.66, 7.34, 17.98], [5.87, 10.07, 18.94], [3.09, 6.28, 18.94], [1.9, 8.17, 19.82], [4.27, 5.45, 20.1], [3.54, 9.59, 20.92], [5.41, 6.75, 20.92], [2.84, 6.75, 21.65], [0.96, 9.59, 21.65], [1.7, 5.45, 22.47], [4.48, 8.17, 22.74], [0.51, 6.28, 23.62], [3.29, 10.07, 23.62], [3.11, 7.4, 24.68], [0.74, 8.99, 24.6], [4.31, 5.44, 25.52], [1.86, 8.18, 25.81], [0.96, 6.71, 26.57], [3.02, 9.49, 26.68], [5.62, 9.32, 27.25], [3.49, 6.72, 27.36], [4.28, 8.22, 28.22], [1.96, 10.85, 28.53], [2.58, 8.44, 29.05], [5.32, 7.28, 29.41], [2.97, 6.98, 52.93], [1.35, 7.58, 52.0], [3.49, 4.65, 51.99], [3.5, 6.16, 51.75], [4.94, 6.59, 51.35], [1.25, 9.29, 51.16], [2.73, 3.38, 50.84], [2.49, 6.51, 50.6], [0.94, 4.03, 50.18], [1.57, 1.72, 50.17], [4.21, 2.26, 50.12], [1.28, 9.36, 49.65], [0.82, 6.03, 49.59], [3.03, 0.61, 49.41], [0.46, 2.67, 49.64], [2.71, 9.73, 49.16], [5.41, 10.38, 49.09], [0.76, 8.03, 48.99], [4.37, 5.41, 48.46], [4.21, 8.78, 48.24], [0.44, 2.7, 48.1], [1.9, 5.38, 47.81], [2.85, 1.03, 47.48], [3.31, 5.81, 47.41], [3.34, 7.33, 47.21], [0.37, 4.43, 47.03], [1.13, 1.64, 46.62], [4.14, 9.65, 46.41], [3.35, 0.28, 46.21], [3.82, 5.1, 46.12], [4.76, 0.7, 45.81], [1.1, 3.33, 45.58], [3.27, 8.2, 45.42], [2.29, 0.66, 45.16], [1.57, 9.01, 44.66], [2.07, 6.66, 44.56], [4.78, 7.33, 44.51], [1.13, 3.42, 44.05], [0.67, 0.11, 44.06], [3.66, 5.55, 44.06], [1.04, 7.69, 44.07], [2.55, 3.77, 43.61], [5.26, 4.45, 43.55], [0.59, 2.09, 43.45], [5.03, 10.44, 42.95], [4.05, 2.9, 42.69], [1.06, 7.77, 42.53], [2.56, 10.41, 42.3], [3.5, 6.0, 41.99], [3.97, 10.82, 41.9], [3.19, 1.45, 41.69], [1.04, 9.46, 41.49], [1.79, 6.65, 41.11], [3.99, 3.77, 40.91], [4.01, 5.3, 40.71], [4.48, 10.11, 40.61], [5.42, 5.72, 40.3], [1.76, 8.35, 40.07], [3.12, 2.33, 39.92], [2.95, 5.68, 39.66], [1.42, 3.14, 39.16], [1.92, 0.78, 39.05], [4.63, 1.45, 39.0], [1.79, 8.43, 38.54], [1.33, 5.12, 38.55], [4.32, 10.56, 38.55], [0.89, 1.81, 38.56], [3.21, 8.79, 38.1], [0.76, 9.46, 38.04], [1.25, 7.11, 37.94], [4.87, 4.56, 37.44], [4.71, 7.91, 37.18], [0.91, 1.89, 37.03], [2.41, 4.53, 36.8], [3.35, 0.12, 36.48], [3.82, 4.94, 36.39], [3.85, 6.47, 36.19], [0.88, 3.58, 35.99], [1.6, 0.81, 35.54], [4.64, 8.78, 35.39], [4.62, 10.3, 35.19], [4.33, 4.19, 35.14], [0.85, 10.75, 34.73], [1.56, 2.54, 34.47], [3.74, 7.34, 34.38], [3.52, 10.64, 34.17], [2.03, 8.05, 33.51], [2.5, 5.69, 33.76], [5.21, 6.4, 33.37], [1.56, 2.63, 32.92], [1.88, 10.17, 32.99], [4.09, 4.59, 33.23], [1.54, 6.65, 33.01], [2.96, 3.08, 32.47], [0.49, 3.65, 32.41], [1.02, 1.31, 32.35], [5.48, 9.43, 31.77], [4.55, 2.25, 31.38], [1.76, 6.51, 31.5], [2.96, 9.56, 31.36], [4.33, 10.15, 31.03], [3.47, 0.72, 31.31], [1.53, 8.24, 30.68], [4.64, 10.0, 29.5]], "relaxed_positions_A": [[5.23, 4.4, 7.55], [2.91, 1.07, 7.55], [1.49, 2.73, 8.42], [3.87, 0.01, 8.68], [3.04, 4.19, 9.48], [5.11, 1.26, 9.48], [2.46, 1.32, 10.28], [0.53, 4.13, 10.28], [1.29, 0.0, 11.05], [4.07, 2.73, 11.39], [0.12, 0.82, 12.24], [2.86, 4.63, 12.24], [2.68, 1.9, 13.3], [0.31, 3.55, 13.3], [3.87, 0.0, 14.18], [1.49, 2.72, 14.46], [0.35, 1.42, 15.27], [2.63, 4.03, 15.27], [5.21, 4.03, 16.01], [2.93, 1.42, 16.01], [4.07, 2.72, 16.82], [1.29, 0.0, 17.1], [2.89, 3.55, 17.98], [5.26, 1.9, 17.98], [5.46, 4.62, 18.94], [2.68, 0.83, 18.94], [1.49, 2.72, 19.82], [3.87, 0.0, 20.1], [3.13, 4.14, 20.92], [5.01, 1.31, 20.92], [2.43, 1.31, 21.65], [0.56, 4.14, 21.65], [1.29, 0.0, 22.47], [4.07, 2.72, 22.74], [0.1, 0.83, 23.62], [2.88, 4.62, 23.62], [2.67, 1.91, 24.68], [0.33, 3.51, 24.66], [4.66, 10.89, 25.48], [1.5, 2.72, 25.86], [0.28, 1.4, 26.63], [2.73, 4.01, 26.62], [5.37, 4.04, 27.37], [2.8, 1.47, 27.47], [4.05, 2.83, 28.14], [1.74, 5.58, 28.41], [3.17, 3.89, 29.32], [5.13, 1.92, 29.37], [5.64, 9.85, 7.55], [3.32, 6.51, 7.55], [1.9, 8.18, 8.42], [4.27, 5.45, 8.68], [3.45, 9.64, 9.48], [5.51, 6.71, 9.48], [2.86, 6.77, 10.28], [0.94, 9.58, 10.28], [1.7, 5.45, 11.05], [4.48, 8.17, 11.39], [0.53, 6.26, 12.24], [3.26, 10.08, 12.24], [3.08, 7.34, 13.3], [0.71, 9.0, 13.3], [4.27, 5.45, 14.18], [1.9, 8.17, 14.46], [0.76, 6.86, 15.27], [3.04, 9.48, 15.27], [5.62, 9.48, 16.01], [3.34, 6.86, 16.01], [4.48, 8.17, 16.82], [1.7, 5.45, 17.1], [3.29, 9.0, 17.98], [5.66, 7.34, 17.98], [5.87, 10.07, 18.94], [3.09, 6.28, 18.94], [1.9, 8.17, 19.82], [4.27, 5.45, 20.1], [3.54, 9.59, 20.92], [5.41, 6.75, 20.92], [2.84, 6.75, 21.65], [0.96, 9.59, 21.65], [1.7, 5.45, 22.47], [4.48, 8.17, 22.74], [0.51, 6.28, 23.62], [3.29, 10.07, 23.62], [3.12, 7.39, 24.62], [0.72, 9.02, 24.54], [4.3, 5.44, 25.47], [1.86, 8.2, 25.73], [0.91, 6.76, 26.49], [3.03, 9.52, 26.58], [5.62, 9.38, 27.17], [3.46, 6.73, 27.29], [4.29, 8.24, 28.14], [1.93, 10.86, 28.4], [2.61, 8.52, 28.96], [5.35, 7.25, 29.28], [2.98, 6.96, 52.89], [1.36, 7.56, 51.96], [3.5, 4.63, 51.95], [3.51, 6.14, 51.71], [4.95, 6.58, 51.31], [1.26, 9.27, 51.12], [2.75, 3.36, 50.8], [2.51, 6.49, 50.56], [0.95, 4.01, 50.14], [1.58, 1.71, 50.13], [4.22, 2.24, 50.08], [1.29, 9.34, 49.61], [0.83, 6.01, 49.55], [3.04, 0.59, 49.37], [0.47, 2.65, 49.6], [2.72, 9.71, 49.12], [5.42, 10.36, 49.05], [0.78, 8.01, 48.95], [4.38, 5.39, 48.42], [4.22, 8.76, 48.2], [0.45, 2.68, 48.06], [1.91, 5.37, 47.77], [2.87, 1.01, 47.44], [3.32, 5.79, 47.37], [3.36, 7.31, 47.17], [0.38, 4.41, 46.99], [1.14, 1.62, 46.58], [4.16, 9.63, 46.38], [3.36, 0.26, 46.18], [3.83, 5.08, 46.08], [4.77, 0.69, 45.77], [1.11, 3.32, 45.54], [3.28, 8.19, 45.38], [2.31, 0.65, 45.12], [1.59, 9.0, 44.62], [2.08, 6.64, 44.52], [4.79, 7.31, 44.47], [1.14, 3.4, 44.01], [0.69, 0.09, 44.02], [3.67, 5.53, 44.02], [1.05, 7.67, 44.03], [2.56, 3.76, 43.57], [5.27, 4.43, 43.51], [0.61, 2.07, 43.41], [5.04, 10.42, 42.91], [4.06, 2.88, 42.65], [1.08, 7.75, 42.49], [2.57, 10.39, 42.26], [3.52, 5.98, 41.95], [3.99, 10.81, 41.86], [3.2, 1.44, 41.65], [1.05, 9.45, 41.45], [1.8, 6.64, 41.07], [4.0, 3.75, 40.87], [4.02, 5.28, 40.67], [4.49, 10.1, 40.58], [5.43, 5.7, 40.26], [1.77, 8.33, 40.03], [3.13, 2.31, 39.88], [2.97, 5.66, 39.62], [1.43, 3.12, 39.12], [1.93, 0.76, 39.02], [4.64, 1.43, 38.96], [1.8, 8.42, 38.5], [1.35, 5.1, 38.51], [4.33, 10.55, 38.51], [0.9, 1.79, 38.52], [3.22, 8.77, 38.06], [0.77, 9.45, 38.0], [1.27, 7.09, 37.9], [4.88, 4.54, 37.4], [4.72, 7.9, 37.14], [0.92, 1.87, 36.99], [2.42, 4.51, 36.76], [3.36, 0.11, 36.44], [3.83, 4.93, 36.35], [3.86, 6.45, 36.15], [0.89, 3.57, 35.95], [1.61, 0.79, 35.5], [4.65, 8.76, 35.35], [4.63, 10.29, 35.15], [4.34, 4.18, 35.1], [0.87, 10.73, 34.69], [1.57, 2.52, 34.43], [3.76, 7.32, 34.34], [3.54, 10.63, 34.12], [2.04, 8.04, 33.48], [2.51, 5.69, 33.69], [5.23, 6.39, 33.32], [1.57, 2.6, 32.88], [1.9, 10.14, 32.96], [4.09, 4.58, 33.19], [1.55, 6.65, 32.96], [2.97, 3.05, 32.41], [0.49, 3.62, 32.38], [1.04, 1.28, 32.31], [5.48, 9.4, 31.75], [4.56, 2.21, 31.33], [1.76, 6.54, 31.44], [2.97, 9.54, 31.29], [4.35, 10.13, 30.98], [3.48, 0.69, 31.25], [1.53, 8.25, 30.58], [4.72, 9.95, 29.46]], "largest_force_eV_per_A": 0.075}, "run_times": ["structure search with the learned potential PET-MAD and D3 (200 atoms): 1,063 s on 16 vCPUs (AMD EPYC).", "r²SCAN+rVV10 potentials and edges of a bulk crystal in our DFT code, 2 runs (12 to 26 atoms): 7 to 11 s each on 16 vCPUs (AMD EPYC, Intel Xeon).", "HSE06 band edges of a bulk crystal in our DFT code (12 atoms): 70 s on 16 vCPUs (AMD EPYC).", "HSE06 band edges of a bulk crystal in our DFT code (26 atoms): 28 s on 16 vCPUs (Intel Xeon).", "r²SCAN+rVV10 relaxation of a slab in our DFT code, 3 runs (96 to 200 atoms): 76 to 840 s each on 16 vCPUs (AMD EPYC).", "r²SCAN+rVV10 single point of a slab in our DFT code, 3 runs (96 to 200 atoms): 34 to 166 s each on 16 vCPUs (AMD EPYC, Intel Xeon)."]}